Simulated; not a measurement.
{"formula": "Ni6Ge2As", "space_group": "P-62m", "property": "orbital make-up of the electronic states", "method": {"name": "r²SCAN, with Löwdin's projections of the states", "program": "our DFT code", "known_error": "In our tests on 61 crystals, our DFT code and VASP agreed within 0.05 eV on a centre and 1 point on a share nine times in ten, but another choice of orbitals often changes a share by 10 to 60% of itself, and typically moves a centre by 0.1 eV, or by 0.3 for an early metal's d and 0.7 for a metal's p."}, "notes": ["Our DFT code projects the states on free atoms' orbitals, made orthogonal by Löwdin's method, and our own script averages over energy, so counts and shares are approximate.", "A shell's centre is the mean energy of the middle 80% of its filled states, over all its element's atoms, and its marks are the means around their 10% and 90% points. Its count includes its share of the bonds, so a formally empty shell has one too.", "Energies are from the Fermi level, and states are counted down to −12 eV, or −17 for Ge 4s, Ge 4p, As 4s and As 4p. A shell may have gaps between its marks, so its centre is a mean and needn't be a level. Weight in a distant band can pull a mark far out, and the centre too.", "Densities of states are of both spins, and are converged to about 5%, except beside narrow peaks and in dips. Those at the Fermi level are averaged over about 0.1 eV, so beside a steep edge they take in its tail.", "The rest of the states lies in shells that aren't named, such as most elements' outer s, or in no orbital, as between the atoms. Most metals' empty p shells aren't projected on, so their neighbours' counts and shares take in part of that weight."], "structure": {"cell": {"a": 6.182, "c": 3.253}, "sites": [["Ni", "3f", 0.2644, 0, 0], ["Ni", "3g", 0.607, 0, 0.5], ["Ge", "2c", "1/3", "2/3", 0], ["As", "1b", 0, 0, 0.5]], "relaxed_in": "r²SCAN", "starting_structure": "a guess, made by putting other elements into another crystal's structure, and relaxing or resizing it with learned potentials"}, "values": {"filled_shells": {"Ni 3d": {"electrons_per_atom": 8.9, "centre_eV": -2.37, "lower_mark_eV": -4.3, "upper_mark_eV": -1.2}, "Ge 4s": {"electrons_per_atom": 1.5, "centre_eV": -10.11, "lower_mark_eV": -11.7, "upper_mark_eV": -5.3}, "Ge 4p": {"electrons_per_atom": 3.1, "centre_eV": -4.69, "lower_mark_eV": -7.5, "upper_mark_eV": -1.9}, "As 4s": {"electrons_per_atom": 1.6, "centre_eV": -13.41, "lower_mark_eV": -14.5, "upper_mark_eV": -7.8}, "As 4p": {"electrons_per_atom": 3.8, "centre_eV": -6.0, "lower_mark_eV": -7.7, "upper_mark_eV": -2.7}}, "states_at_the_fermi_level_per_eV_per_atom": 0.22, "mean_states_per_eV_per_atom_in_ranges_from_the_fermi_level": {"−1.5 to 0 eV": 0.86, "−0.3 to 0 eV": 0.18, "0 to 0.3 eV": 0.33, "0 to 1.5 eV": 0.43}, "shares_at_the_fermi_level_percent": {"Ni 3d": 66, "Ge 4p": 18, "As 4p": 7, "Ge 4s": 4, "As 4s": 1, "the rest": 5}, "states_at_the_fermi_level_per_eV_per_atom_of_its_element": {"Ni 3d": 0.22, "Ge 4s": 0.038, "Ge 4p": 0.17, "As 4s": 0.019, "As 4p": 0.14}}, "ground_state": {"method": "r²SCAN", "program": "our DFT code", "energy_above_hull_meV_per_atom": 20, "magnetic_order": "none"}, "notes_on_the_results": {"notes": ["Within 1.5 eV of the Fermi level the density of states, per eV and atom and averaged over about 0.1 eV, is highest (2.47) at the lower end of that range. Within 1.5 eV of the Fermi level it is lowest (0.16) at −0.25 eV."]}, "run_times": {"this_property": ["Our DFT code, r²SCAN single point with density of states (9 atoms, 539 k-points, 2,880-point k-mesh for the density of states): 94 s on 4 vCPUs (AMD EPYC)."]}}